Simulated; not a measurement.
{"series": "Thermal ALD from RhCp(CO)2 and HCOOH", "what_changes": "the film or its face", "about": "These values are gathered from the members' own records, and the series may have further members that aren't given here. A pair of members is compared in the methods that have both. The methods disagree on it if two put it in opposite orders, each by more than any stated margin, and it's otherwise too close to tell if one is within that margin. Signs are counted likewise. A percentage is null where the mean size is within the margin. Agreement between methods doesn't show that they're right.", "quantities": [{"quantity": "the lowest temperature at which the film grows, limited or not, in K", "methods_and_checks": ["Our own mean-field simulations of thermal ALD on one face of the film, every 25 °C from 50 to 650 °C, with rate constants from plane-wave DFT: rev-vdW-DF2's structures and vibrations, and each functional's single points. Doses are 10 Pa of the precursor for 2 s and 100 Pa of each co-reactant for 10 s. optB88-vdW is close kin to rev-vdW-DF2, and RPBE has no dispersion, which can give a molecule a false barrier to landing. The model has only the film's own surface and buries free carbon only where a quantity says so, so it can miss the decomposition that ends a real window. It assumes that by-products never return, so that an uphill cycle can run, that a dose of Si or B limits itself, and that just one layer of a compound film can react in a cycle, and mixes freely. It also assumes that H and a co-reactant's own species don't crowd the precursor's, though in DFT's layers they do. Many windows rest on that, so a note gives rev-vdW-DF2's value with shared crowding where it differs. Each cycle has its own list of steps, whose choice can change a carbon-bearing precursor's growth hundreds of times, and decide whether there is any. A full layer can jam, since a step's products need their whole size in it, which can give a false lack of growth. Growth can be very sensitive to those sizes: making one residue 7% smaller cut one cycle's a hundredfold, and giving fragments that differ only in H their own sizes, in place of one, moved some onsets by over 200 K, in several functionals alike. Growth counts as the film's where it's near its composition, the precursor doesn't go on depositing with its residues, and no one foreign solid stays favoured, with over one atom a nm² of its foreign elements on the face, through all the doses (in unlimited growth, the precursor's) of the last cycle, or of most of the last ones where they swing. One usually is after some dose, so a real film may be impure. Growth doesn't count as self-limited where a longer dose of the precursor, or of a co-reactant with Al or Zn, was found to raise the deposit steeply, to several layers. All four functionals put every checked deposition from a halide, a carbonyl or RuO4 too far uphill, by about half of its enthalpy's mean size, so a lack of growth, or etching, may be false even where they agree. This model missed our pass mark against published processes (70% of each outcome right, and temperatures within 50 K, better than guessing their median and 75% in order). So did an earlier version, whose cases guided its changes. It ran at its own doses, on flat faces, and is fitted to no case, but wasn't built blind to any. Growth counted, self-limited or not, at any temperature that the paper tried, unless one foreign solid stayed favoured. The figures are rev-vdW-DF2's. Its new cases are too few for a pass. Of 6 processes that grew the metal, it grew it in 3, but all of those are just old cases with one more dose. In 6 that grew an oxide or a nitride, it grew no metal, but nothing else either. For 7 precursors, its temperatures of decomposition were a mean 219 K from the published ones (42% of the absolute temperature; +162 K with its sign), or 120 K (23%; +40 K) if their carbon can become graphite, against 85 K for guessing their median. Many of the published ones are only upper bounds, and one is disputed. On the old cases, which are no test of the changes, it grew the metal in 19 of the 24 that did (RPBE in 4, and rev-vdW-DF2 in 2 if every adsorbate crowds every other), and wrongly in 3 of the 11 that didn't. It was off by 78 K (16%; +58 K) in 18 lowest reported temperatures of growth, against 47 K for guessing, and by 267 K (50%; +255 K) in 8 of decomposition, or 126 K (24%; +37 K) with graphite, against 86 K. Temperatures outside 50 to 650 °C count as those ends, and without graphite 9 of the 15 precursors didn't decompose below 650 °C. Most of the processes that grew the metal burn the ligands of Ru, Rh or Ir, and none confirms the model's growth from a chloride, or of a silicide or an aluminide. The model also missed our pass mark on published processes for Co, Cu, Ni, Pt, W and four nitrides, with no silicide or aluminide among them. They were listed beforehand, but the model was then changed after runs on closely related cycles, and a few weren't calculated. In rev-vdW-DF2 it grew the metal in 13 of 15 that did (7 if every adsorbate crowds every other, and 4 in RPBE), though two of those were only a Cu precursor's own decomposition. The count stayed at 13 until more of nitrogen's steps were added, which made it 14, but that came after these results had been seen, so the gain is no test. It grew the metal in just 2 of 12 more that had been set aside as poorer tests. It grew a conducting nitride in 2 of 10 that did, and only from 450 °C. Of 28 that gave an oxide, another nitride or nothing, it wrongly grew the conductor in 11 (4 with that crowding), and nothing in 14. With O₂ or O₃ as the only co-reactant, all 12 processes of Co, Cu, Ni and W really gave oxides, but it gave the metal in 7. It was off by a mean 122 K (23% of the absolute temperature; +89 K with its sign) in 11 lowest reported temperatures of growth, most of all on the nitrides, against 79 K for guessing their median. In 11 temperatures of decomposition, many only bounds and none on Cu or Ni, it was off by 264 K (51%; +264 K), or 135 K (26%; +84 K) with graphite, against 66 K. Those figures count as 650 °C the 2 that didn't grow below that, and the 7 that didn't decompose (1 with graphite)."], "members": [{"member": "Rh(100)", "note": "None up to 923 K in RPBE. With shared crowding, none. The cycles already deposit from 723 K in rev-vdW-DF2 (solid C), 398 K in r²SCAN+rVV10 (solid C) and 598 K in optB88-vdW (solid C), and only the favouring of that solid keeps this from counting. How much of it would form wasn't calculated. As the precursor lands, a ligand already lets go of much of its hold on the metal, so its binding includes that, and its first barriers aren't those of the whole molecule. Whether a search finds such a form is partly chance, and can make similar precursors' binding differ by over 2 eV. The precursor's carbon has no sink in the model's main runs, so any that stays shuts the face, and limits the growth by assumption. A lack of deposition by the precursor alone, or a window's upper end, is therefore no sign that it's stable. In the other limit, if its carbon can also become graphite with no barrier, which may be too easy, the precursor alone first goes on depositing at 250 °C in rev-vdW-DF2. Only bare C atoms and chains become graphite, so any other fragments can jam the face, and delay that by over 100 K. At 400 and 550 °C in rev-vdW-DF2; 500 °C in r²SCAN+rVV10; 375 to 400 and 475 °C in optB88-vdW the cycles don't settle, but swing, and their mean is given. Such swings need the model's uniform layer, and may not be real. Near or below the simulated amounts of C*, DFT's layers rebuild the face or react, so their saturation is unsure, and a real face may go on reacting.", "rev-vdW-DF2": 823.0, "r²SCAN+rVV10": 773.0, "optB88-vdW": 748.0}, {"member": "Rh(111)", "note": "None up to 923 K in RPBE. With shared crowding, 798 K. The cycles already deposit from 398 K in rev-vdW-DF2 (solid C), 748 K in r²SCAN+rVV10 (solid C), 698 K in optB88-vdW (solid C) and 748 K in RPBE (solid C), and only the favouring of that solid keeps this from counting. How much of it would form wasn't calculated. The precursor's carbon has no sink in the model's main runs, so any that stays shuts the face, and limits the growth by assumption. A lack of deposition by the precursor alone, or a window's upper end, is therefore no sign that it's stable. In the other limit, if its carbon can also become graphite with no barrier, which may be too easy, the precursor alone first goes on depositing at 400 °C in rev-vdW-DF2. Only bare C atoms and chains become graphite, so any other fragments can jam the face, and delay that by over 100 K. ", "rev-vdW-DF2": 773.0, "r²SCAN+rVV10": 798.0, "optB88-vdW": 748.0}, {"member": "Rh(211)", "note": "With shared crowding, none. The cycles already deposit from 673 K in rev-vdW-DF2 (solid C), 598 K in r²SCAN+rVV10 (solid C), 573 K in optB88-vdW (solid C) and 798 K in RPBE (solid C), and only the favouring of that solid keeps this from counting. How much of it would form wasn't calculated. In the model all sites are alike, and each fragment and top has the best place that was found, so on this face every site can act as the step's edge, and the terraces have no paths of their own. As the precursor lands, a ligand already lets go of much of its hold on the metal, so its binding includes that, and its first barriers aren't those of the whole molecule. Whether a search finds such a form is partly chance, and can make similar precursors' binding differ by over 2 eV. The precursor's carbon has no sink in the model's main runs, so any that stays shuts the face, and limits the growth by assumption. A lack of deposition by the precursor alone, or a window's upper end, is therefore no sign that it's stable. In the other limit, if its carbon can also become graphite with no barrier, which may be too easy, the precursor alone first goes on depositing at 350 °C in rev-vdW-DF2. Only bare C atoms and chains become graphite, so any other fragments can jam the face, and delay that by over 100 K.", "rev-vdW-DF2": 698.0, "r²SCAN+rVV10": 648.0, "optB88-vdW": 648.0, "RPBE": 898.0}], "agreement": {"margin": 25.0, "all methods but RPBE": {"on_each_member's_sign": {"agree": 3, "disagree": 0}, "on_each_pair's_order": {"agree": 2, "disagree": 0, "too_close_to_tell": 1}}, "all methods": {"on_each_member's_sign": {"agree": 3, "disagree": 0}, "on_each_pair's_order": {"agree": 2, "disagree": 0, "too_close_to_tell": 1}}, "r²SCAN+rVV10 against rev-vdW-DF2": {"on_each_member's_sign": {"agree": 3, "disagree": 0}, "on_each_pair's_order": {"agree": 2, "disagree": 0, "too_close_to_tell": 1}, "mean_difference": -25.0, "mean_absolute_difference_as_percent_of_the_mean_size": 5.4, "mean_absolute_difference_in_changes_between_members_as_percent_of_their_mean_size": 60.0}, "optB88-vdW against rev-vdW-DF2": {"on_each_member's_sign": {"agree": 3, "disagree": 0}, "on_each_pair's_order": {"agree": 2, "disagree": 0, "too_close_to_tell": 1}, "mean_difference": -50.0, "mean_absolute_difference_as_percent_of_the_mean_size": 6.5, "mean_absolute_difference_in_changes_between_members_as_percent_of_their_mean_size": 40.0}}}, {"quantity": "the lowest temperature at which one dose of the precursor by itself leaves a C atom a nm² in broken ligands, in K", "methods_and_checks": ["Our own mean-field simulations of thermal ALD on one face of the film, every 25 °C from 50 to 650 °C, with rate constants from plane-wave DFT: rev-vdW-DF2's structures and vibrations, and each functional's single points. Doses are 10 Pa of the precursor for 2 s and 100 Pa of each co-reactant for 10 s. optB88-vdW is close kin to rev-vdW-DF2, and RPBE has no dispersion, which can give a molecule a false barrier to landing. The model has only the film's own surface and buries free carbon only where a quantity says so, so it can miss the decomposition that ends a real window. It assumes that by-products never return, so that an uphill cycle can run, that a dose of Si or B limits itself, and that just one layer of a compound film can react in a cycle, and mixes freely. It also assumes that H and a co-reactant's own species don't crowd the precursor's, though in DFT's layers they do. Many windows rest on that, so a note gives rev-vdW-DF2's value with shared crowding where it differs. Each cycle has its own list of steps, whose choice can change a carbon-bearing precursor's growth hundreds of times, and decide whether there is any. A full layer can jam, since a step's products need their whole size in it, which can give a false lack of growth. Growth can be very sensitive to those sizes: making one residue 7% smaller cut one cycle's a hundredfold, and giving fragments that differ only in H their own sizes, in place of one, moved some onsets by over 200 K, in several functionals alike. Growth counts as the film's where it's near its composition, the precursor doesn't go on depositing with its residues, and no one foreign solid stays favoured, with over one atom a nm² of its foreign elements on the face, through all the doses (in unlimited growth, the precursor's) of the last cycle, or of most of the last ones where they swing. One usually is after some dose, so a real film may be impure. Growth doesn't count as self-limited where a longer dose of the precursor, or of a co-reactant with Al or Zn, was found to raise the deposit steeply, to several layers. All four functionals put every checked deposition from a halide, a carbonyl or RuO4 too far uphill, by about half of its enthalpy's mean size, so a lack of growth, or etching, may be false even where they agree. This model missed our pass mark against published processes (70% of each outcome right, and temperatures within 50 K, better than guessing their median and 75% in order). So did an earlier version, whose cases guided its changes. It ran at its own doses, on flat faces, and is fitted to no case, but wasn't built blind to any. Growth counted, self-limited or not, at any temperature that the paper tried, unless one foreign solid stayed favoured. The figures are rev-vdW-DF2's. Its new cases are too few for a pass. Of 6 processes that grew the metal, it grew it in 3, but all of those are just old cases with one more dose. In 6 that grew an oxide or a nitride, it grew no metal, but nothing else either. For 7 precursors, its temperatures of decomposition were a mean 219 K from the published ones (42% of the absolute temperature; +162 K with its sign), or 120 K (23%; +40 K) if their carbon can become graphite, against 85 K for guessing their median. Many of the published ones are only upper bounds, and one is disputed. On the old cases, which are no test of the changes, it grew the metal in 19 of the 24 that did (RPBE in 4, and rev-vdW-DF2 in 2 if every adsorbate crowds every other), and wrongly in 3 of the 11 that didn't. It was off by 78 K (16%; +58 K) in 18 lowest reported temperatures of growth, against 47 K for guessing, and by 267 K (50%; +255 K) in 8 of decomposition, or 126 K (24%; +37 K) with graphite, against 86 K. Temperatures outside 50 to 650 °C count as those ends, and without graphite 9 of the 15 precursors didn't decompose below 650 °C. Most of the processes that grew the metal burn the ligands of Ru, Rh or Ir, and none confirms the model's growth from a chloride, or of a silicide or an aluminide. The model also missed our pass mark on published processes for Co, Cu, Ni, Pt, W and four nitrides, with no silicide or aluminide among them. They were listed beforehand, but the model was then changed after runs on closely related cycles, and a few weren't calculated. In rev-vdW-DF2 it grew the metal in 13 of 15 that did (7 if every adsorbate crowds every other, and 4 in RPBE), though two of those were only a Cu precursor's own decomposition. The count stayed at 13 until more of nitrogen's steps were added, which made it 14, but that came after these results had been seen, so the gain is no test. It grew the metal in just 2 of 12 more that had been set aside as poorer tests. It grew a conducting nitride in 2 of 10 that did, and only from 450 °C. Of 28 that gave an oxide, another nitride or nothing, it wrongly grew the conductor in 11 (4 with that crowding), and nothing in 14. With O₂ or O₃ as the only co-reactant, all 12 processes of Co, Cu, Ni and W really gave oxides, but it gave the metal in 7. It was off by a mean 122 K (23% of the absolute temperature; +89 K with its sign) in 11 lowest reported temperatures of growth, most of all on the nitrides, against 79 K for guessing their median. In 11 temperatures of decomposition, many only bounds and none on Cu or Ni, it was off by 264 K (51%; +264 K), or 135 K (26%; +84 K) with graphite, against 66 K. Those figures count as 650 °C the 2 that didn't grow below that, and the 7 that didn't decompose (1 with graphite)."], "members": [{"member": "Rh(100)", "note": "Perhaps lower in rev-vdW-DF2 and RPBE. As the precursor lands, a ligand already lets go of much of its hold on the metal, so its binding includes that, and its first barriers aren't those of the whole molecule. Whether a search finds such a form is partly chance, and can make similar precursors' binding differ by over 2 eV. The precursor's carbon has no sink in the model's main runs, so any that stays shuts the face, and limits the growth by assumption. A lack of deposition by the precursor alone, or a window's upper end, is therefore no sign that it's stable. In the other limit, if its carbon can also become graphite with no barrier, which may be too easy, the precursor alone first goes on depositing at 250 °C in rev-vdW-DF2. Only bare C atoms and chains become graphite, so any other fragments can jam the face, and delay that by over 100 K. Near or below the simulated amounts of C*, DFT's layers rebuild the face or react, so their saturation is unsure, and a real face may go on reacting.", "rev-vdW-DF2": 323.0, "r²SCAN+rVV10": 348.0, "optB88-vdW": 348.0, "RPBE": 323.0}, {"member": "Rh(111)", "note": "With shared crowding, 373 K. The precursor's carbon has no sink in the model's main runs, so any that stays shuts the face, and limits the growth by assumption. A lack of deposition by the precursor alone, or a window's upper end, is therefore no sign that it's stable. In the other limit, if its carbon can also become graphite with no barrier, which may be too easy, the precursor alone first goes on depositing at 400 °C in rev-vdW-DF2. Only bare C atoms and chains become graphite, so any other fragments can jam the face, and delay that by over 100 K.", "rev-vdW-DF2": 348.0, "r²SCAN+rVV10": 348.0, "optB88-vdW": 373.0, "RPBE": 373.0}, {"member": "Rh(211)", "note": "Perhaps lower in rev-vdW-DF2, r²SCAN+rVV10 and optB88-vdW. In the model all sites are alike, and each fragment and top has the best place that was found, so on this face every site can act as the step's edge, and the terraces have no paths of their own. As the precursor lands, a ligand already lets go of much of its hold on the metal, so its binding includes that, and its first barriers aren't those of the whole molecule. Whether a search finds such a form is partly chance, and can make similar precursors' binding differ by over 2 eV. The precursor's carbon has no sink in the model's main runs, so any that stays shuts the face, and limits the growth by assumption. A lack of deposition by the precursor alone, or a window's upper end, is therefore no sign that it's stable. In the other limit, if its carbon can also become graphite with no barrier, which may be too easy, the precursor alone first goes on depositing at 350 °C in rev-vdW-DF2. Only bare C atoms and chains become graphite, so any other fragments can jam the face, and delay that by over 100 K.", "rev-vdW-DF2": 323.0, "r²SCAN+rVV10": 323.0, "optB88-vdW": 323.0, "RPBE": 373.0}], "agreement": {"margin": 25.0, "all methods but RPBE": {"on_each_member's_sign": {"agree": 3, "disagree": 0}, "on_each_pair's_order": {"agree": 0, "disagree": 0, "too_close_to_tell": 3}}, "all methods": {"on_each_member's_sign": {"agree": 3, "disagree": 0}, "on_each_pair's_order": {"agree": 0, "disagree": 0, "too_close_to_tell": 3}}, "r²SCAN+rVV10 against rev-vdW-DF2": {"on_each_member's_sign": {"agree": 3, "disagree": 0}, "on_each_pair's_order": {"agree": 0, "disagree": 0, "too_close_to_tell": 3}, "mean_difference": 8.33, "mean_absolute_difference_as_percent_of_the_mean_size": 2.5, "mean_absolute_difference_in_changes_between_members_as_percent_of_their_mean_size": null}, "optB88-vdW against rev-vdW-DF2": {"on_each_member's_sign": {"agree": 3, "disagree": 0}, "on_each_pair's_order": {"agree": 0, "disagree": 0, "too_close_to_tell": 3}, "mean_difference": 16.7, "mean_absolute_difference_as_percent_of_the_mean_size": 5.0, "mean_absolute_difference_in_changes_between_members_as_percent_of_their_mean_size": null}, "RPBE against rev-vdW-DF2": {"on_each_member's_sign": {"agree": 3, "disagree": 0}, "on_each_pair's_order": {"agree": 0, "disagree": 0, "too_close_to_tell": 3}, "mean_difference": 25.0, "mean_absolute_difference_as_percent_of_the_mean_size": 7.5, "mean_absolute_difference_in_changes_between_members_as_percent_of_their_mean_size": null}}}, {"quantity": "the lowest temperature at which the precursor by itself goes on depositing if its carbon can also become graphite with no barrier, in K", "methods_and_checks": ["Our own mean-field simulations of thermal ALD on one face of the film, every 25 °C from 50 to 650 °C, with rate constants from plane-wave DFT: rev-vdW-DF2's structures and vibrations, and each functional's single points. Doses are 10 Pa of the precursor for 2 s and 100 Pa of each co-reactant for 10 s. optB88-vdW is close kin to rev-vdW-DF2, and RPBE has no dispersion, which can give a molecule a false barrier to landing. The model has only the film's own surface and buries free carbon only where a quantity says so, so it can miss the decomposition that ends a real window. It assumes that by-products never return, so that an uphill cycle can run, that a dose of Si or B limits itself, and that just one layer of a compound film can react in a cycle, and mixes freely. It also assumes that H and a co-reactant's own species don't crowd the precursor's, though in DFT's layers they do. Many windows rest on that, so a note gives rev-vdW-DF2's value with shared crowding where it differs. Each cycle has its own list of steps, whose choice can change a carbon-bearing precursor's growth hundreds of times, and decide whether there is any. A full layer can jam, since a step's products need their whole size in it, which can give a false lack of growth. Growth can be very sensitive to those sizes: making one residue 7% smaller cut one cycle's a hundredfold, and giving fragments that differ only in H their own sizes, in place of one, moved some onsets by over 200 K, in several functionals alike. Growth counts as the film's where it's near its composition, the precursor doesn't go on depositing with its residues, and no one foreign solid stays favoured, with over one atom a nm² of its foreign elements on the face, through all the doses (in unlimited growth, the precursor's) of the last cycle, or of most of the last ones where they swing. One usually is after some dose, so a real film may be impure. Growth doesn't count as self-limited where a longer dose of the precursor, or of a co-reactant with Al or Zn, was found to raise the deposit steeply, to several layers. All four functionals put every checked deposition from a halide, a carbonyl or RuO4 too far uphill, by about half of its enthalpy's mean size, so a lack of growth, or etching, may be false even where they agree. This model missed our pass mark against published processes (70% of each outcome right, and temperatures within 50 K, better than guessing their median and 75% in order). So did an earlier version, whose cases guided its changes. It ran at its own doses, on flat faces, and is fitted to no case, but wasn't built blind to any. Growth counted, self-limited or not, at any temperature that the paper tried, unless one foreign solid stayed favoured. The figures are rev-vdW-DF2's. Its new cases are too few for a pass. Of 6 processes that grew the metal, it grew it in 3, but all of those are just old cases with one more dose. In 6 that grew an oxide or a nitride, it grew no metal, but nothing else either. For 7 precursors, its temperatures of decomposition were a mean 219 K from the published ones (42% of the absolute temperature; +162 K with its sign), or 120 K (23%; +40 K) if their carbon can become graphite, against 85 K for guessing their median. Many of the published ones are only upper bounds, and one is disputed. On the old cases, which are no test of the changes, it grew the metal in 19 of the 24 that did (RPBE in 4, and rev-vdW-DF2 in 2 if every adsorbate crowds every other), and wrongly in 3 of the 11 that didn't. It was off by 78 K (16%; +58 K) in 18 lowest reported temperatures of growth, against 47 K for guessing, and by 267 K (50%; +255 K) in 8 of decomposition, or 126 K (24%; +37 K) with graphite, against 86 K. Temperatures outside 50 to 650 °C count as those ends, and without graphite 9 of the 15 precursors didn't decompose below 650 °C. Most of the processes that grew the metal burn the ligands of Ru, Rh or Ir, and none confirms the model's growth from a chloride, or of a silicide or an aluminide. The model also missed our pass mark on published processes for Co, Cu, Ni, Pt, W and four nitrides, with no silicide or aluminide among them. They were listed beforehand, but the model was then changed after runs on closely related cycles, and a few weren't calculated. In rev-vdW-DF2 it grew the metal in 13 of 15 that did (7 if every adsorbate crowds every other, and 4 in RPBE), though two of those were only a Cu precursor's own decomposition. The count stayed at 13 until more of nitrogen's steps were added, which made it 14, but that came after these results had been seen, so the gain is no test. It grew the metal in just 2 of 12 more that had been set aside as poorer tests. It grew a conducting nitride in 2 of 10 that did, and only from 450 °C. Of 28 that gave an oxide, another nitride or nothing, it wrongly grew the conductor in 11 (4 with that crowding), and nothing in 14. With O₂ or O₃ as the only co-reactant, all 12 processes of Co, Cu, Ni and W really gave oxides, but it gave the metal in 7. It was off by a mean 122 K (23% of the absolute temperature; +89 K with its sign) in 11 lowest reported temperatures of growth, most of all on the nitrides, against 79 K for guessing their median. In 11 temperatures of decomposition, many only bounds and none on Cu or Ni, it was off by 264 K (51%; +264 K), or 135 K (26%; +84 K) with graphite, against 66 K. Those figures count as 650 °C the 2 that didn't grow below that, and the 7 that didn't decompose (1 with graphite)."], "members": [{"member": "Rh(100)", "note": "As the precursor lands, a ligand already lets go of much of its hold on the metal, so its binding includes that, and its first barriers aren't those of the whole molecule. Whether a search finds such a form is partly chance, and can make similar precursors' binding differ by over 2 eV. The precursor's carbon has no sink in the model's main runs, so any that stays shuts the face, and limits the growth by assumption. A lack of deposition by the precursor alone, or a window's upper end, is therefore no sign that it's stable. In the other limit, if its carbon can also become graphite with no barrier, which may be too easy, the precursor alone first goes on depositing at 250 °C in rev-vdW-DF2. Only bare C atoms and chains become graphite, so any other fragments can jam the face, and delay that by over 100 K. Near or below the simulated amounts of C*, DFT's layers rebuild the face or react, so their saturation is unsure, and a real face may go on reacting.", "rev-vdW-DF2": 523.0, "r²SCAN+rVV10": 548.0, "optB88-vdW": 498.0, "RPBE": 498.0}, {"member": "Rh(111)", "note": "The precursor's carbon has no sink in the model's main runs, so any that stays shuts the face, and limits the growth by assumption. A lack of deposition by the precursor alone, or a window's upper end, is therefore no sign that it's stable. In the other limit, if its carbon can also become graphite with no barrier, which may be too easy, the precursor alone first goes on depositing at 400 °C in rev-vdW-DF2. Only bare C atoms and chains become graphite, so any other fragments can jam the face, and delay that by over 100 K.", "rev-vdW-DF2": 673.0, "r²SCAN+rVV10": 673.0, "optB88-vdW": 673.0, "RPBE": 598.0}, {"member": "Rh(211)", "note": "With shared crowding, 498 K. In the model all sites are alike, and each fragment and top has the best place that was found, so on this face every site can act as the step's edge, and the terraces have no paths of their own. As the precursor lands, a ligand already lets go of much of its hold on the metal, so its binding includes that, and its first barriers aren't those of the whole molecule. Whether a search finds such a form is partly chance, and can make similar precursors' binding differ by over 2 eV. The precursor's carbon has no sink in the model's main runs, so any that stays shuts the face, and limits the growth by assumption. A lack of deposition by the precursor alone, or a window's upper end, is therefore no sign that it's stable. In the other limit, if its carbon can also become graphite with no barrier, which may be too easy, the precursor alone first goes on depositing at 350 °C in rev-vdW-DF2. Only bare C atoms and chains become graphite, so any other fragments can jam the face, and delay that by over 100 K.", "rev-vdW-DF2": 623.0, "r²SCAN+rVV10": 673.0, "optB88-vdW": 623.0, "RPBE": 573.0}], "agreement": {"margin": 25.0, "all methods but RPBE": {"on_each_member's_sign": {"agree": 3, "disagree": 0}, "on_each_pair's_order": {"agree": 2, "disagree": 0, "too_close_to_tell": 1}}, "all methods": {"on_each_member's_sign": {"agree": 3, "disagree": 0}, "on_each_pair's_order": {"agree": 2, "disagree": 0, "too_close_to_tell": 1}}, "r²SCAN+rVV10 against rev-vdW-DF2": {"on_each_member's_sign": {"agree": 3, "disagree": 0}, "on_each_pair's_order": {"agree": 2, "disagree": 0, "too_close_to_tell": 1}, "mean_difference": 25.0, "mean_absolute_difference_as_percent_of_the_mean_size": 4.1, "mean_absolute_difference_in_changes_between_members_as_percent_of_their_mean_size": 33.3}, "optB88-vdW against rev-vdW-DF2": {"on_each_member's_sign": {"agree": 3, "disagree": 0}, "on_each_pair's_order": {"agree": 3, "disagree": 0}, "mean_difference": -8.33, "mean_absolute_difference_as_percent_of_the_mean_size": 1.4, "mean_absolute_difference_in_changes_between_members_as_percent_of_their_mean_size": 16.7}, "RPBE against rev-vdW-DF2": {"on_each_member's_sign": {"agree": 3, "disagree": 0}, "on_each_pair's_order": {"agree": 2, "disagree": 0, "too_close_to_tell": 1}, "mean_difference": -50.0, "mean_absolute_difference_as_percent_of_the_mean_size": 8.2, "mean_absolute_difference_in_changes_between_members_as_percent_of_their_mean_size": 33.3}}}, {"quantity": "the width of the film's window of self-limited growth up to 400 °C, in K (25 for each temperature in it)", "methods_and_checks": ["Our own mean-field simulations of thermal ALD on one face of the film, every 25 °C from 50 to 650 °C, with rate constants from plane-wave DFT: rev-vdW-DF2's structures and vibrations, and each functional's single points. Doses are 10 Pa of the precursor for 2 s and 100 Pa of each co-reactant for 10 s. optB88-vdW is close kin to rev-vdW-DF2, and RPBE has no dispersion, which can give a molecule a false barrier to landing. The model has only the film's own surface and buries free carbon only where a quantity says so, so it can miss the decomposition that ends a real window. It assumes that by-products never return, so that an uphill cycle can run, that a dose of Si or B limits itself, and that just one layer of a compound film can react in a cycle, and mixes freely. It also assumes that H and a co-reactant's own species don't crowd the precursor's, though in DFT's layers they do. Many windows rest on that, so a note gives rev-vdW-DF2's value with shared crowding where it differs. Each cycle has its own list of steps, whose choice can change a carbon-bearing precursor's growth hundreds of times, and decide whether there is any. A full layer can jam, since a step's products need their whole size in it, which can give a false lack of growth. Growth can be very sensitive to those sizes: making one residue 7% smaller cut one cycle's a hundredfold, and giving fragments that differ only in H their own sizes, in place of one, moved some onsets by over 200 K, in several functionals alike. Growth counts as the film's where it's near its composition, the precursor doesn't go on depositing with its residues, and no one foreign solid stays favoured, with over one atom a nm² of its foreign elements on the face, through all the doses (in unlimited growth, the precursor's) of the last cycle, or of most of the last ones where they swing. One usually is after some dose, so a real film may be impure. Growth doesn't count as self-limited where a longer dose of the precursor, or of a co-reactant with Al or Zn, was found to raise the deposit steeply, to several layers. All four functionals put every checked deposition from a halide, a carbonyl or RuO4 too far uphill, by about half of its enthalpy's mean size, so a lack of growth, or etching, may be false even where they agree. This model missed our pass mark against published processes (70% of each outcome right, and temperatures within 50 K, better than guessing their median and 75% in order). So did an earlier version, whose cases guided its changes. It ran at its own doses, on flat faces, and is fitted to no case, but wasn't built blind to any. Growth counted, self-limited or not, at any temperature that the paper tried, unless one foreign solid stayed favoured. The figures are rev-vdW-DF2's. Its new cases are too few for a pass. Of 6 processes that grew the metal, it grew it in 3, but all of those are just old cases with one more dose. In 6 that grew an oxide or a nitride, it grew no metal, but nothing else either. For 7 precursors, its temperatures of decomposition were a mean 219 K from the published ones (42% of the absolute temperature; +162 K with its sign), or 120 K (23%; +40 K) if their carbon can become graphite, against 85 K for guessing their median. Many of the published ones are only upper bounds, and one is disputed. On the old cases, which are no test of the changes, it grew the metal in 19 of the 24 that did (RPBE in 4, and rev-vdW-DF2 in 2 if every adsorbate crowds every other), and wrongly in 3 of the 11 that didn't. It was off by 78 K (16%; +58 K) in 18 lowest reported temperatures of growth, against 47 K for guessing, and by 267 K (50%; +255 K) in 8 of decomposition, or 126 K (24%; +37 K) with graphite, against 86 K. Temperatures outside 50 to 650 °C count as those ends, and without graphite 9 of the 15 precursors didn't decompose below 650 °C. Most of the processes that grew the metal burn the ligands of Ru, Rh or Ir, and none confirms the model's growth from a chloride, or of a silicide or an aluminide. The model also missed our pass mark on published processes for Co, Cu, Ni, Pt, W and four nitrides, with no silicide or aluminide among them. They were listed beforehand, but the model was then changed after runs on closely related cycles, and a few weren't calculated. In rev-vdW-DF2 it grew the metal in 13 of 15 that did (7 if every adsorbate crowds every other, and 4 in RPBE), though two of those were only a Cu precursor's own decomposition. The count stayed at 13 until more of nitrogen's steps were added, which made it 14, but that came after these results had been seen, so the gain is no test. It grew the metal in just 2 of 12 more that had been set aside as poorer tests. It grew a conducting nitride in 2 of 10 that did, and only from 450 °C. Of 28 that gave an oxide, another nitride or nothing, it wrongly grew the conductor in 11 (4 with that crowding), and nothing in 14. With O₂ or O₃ as the only co-reactant, all 12 processes of Co, Cu, Ni and W really gave oxides, but it gave the metal in 7. It was off by a mean 122 K (23% of the absolute temperature; +89 K with its sign) in 11 lowest reported temperatures of growth, most of all on the nitrides, against 79 K for guessing their median. In 11 temperatures of decomposition, many only bounds and none on Cu or Ni, it was off by 264 K (51%; +264 K), or 135 K (26%; +84 K) with graphite, against 66 K. Those figures count as 650 °C the 2 that didn't grow below that, and the 7 that didn't decompose (1 with graphite)."], "members": [{"member": "Rh(100)", "note": "As the precursor lands, a ligand already lets go of much of its hold on the metal, so its binding includes that, and its first barriers aren't those of the whole molecule. Whether a search finds such a form is partly chance, and can make similar precursors' binding differ by over 2 eV. The precursor's carbon has no sink in the model's main runs, so any that stays shuts the face, and limits the growth by assumption. A lack of deposition by the precursor alone, or a window's upper end, is therefore no sign that it's stable. In the other limit, if its carbon can also become graphite with no barrier, which may be too easy, the precursor alone first goes on depositing at 250 °C in rev-vdW-DF2. Only bare C atoms and chains become graphite, so any other fragments can jam the face, and delay that by over 100 K. At 400 and 550 °C in rev-vdW-DF2; 500 °C in r²SCAN+rVV10; 375 to 400 and 475 °C in optB88-vdW the cycles don't settle, but swing, and their mean is given. Such swings need the model's uniform layer, and may not be real. Near or below the simulated amounts of C*, DFT's layers rebuild the face or react, so their saturation is unsure, and a real face may go on reacting.", "rev-vdW-DF2": 0.0, "r²SCAN+rVV10": 0.0, "optB88-vdW": 0.0, "RPBE": 0.0}, {"member": "Rh(111)", "note": "The precursor's carbon has no sink in the model's main runs, so any that stays shuts the face, and limits the growth by assumption. A lack of deposition by the precursor alone, or a window's upper end, is therefore no sign that it's stable. In the other limit, if its carbon can also become graphite with no barrier, which may be too easy, the precursor alone first goes on depositing at 400 °C in rev-vdW-DF2. Only bare C atoms and chains become graphite, so any other fragments can jam the face, and delay that by over 100 K. ", "rev-vdW-DF2": 0.0, "r²SCAN+rVV10": 0.0, "optB88-vdW": 0.0, "RPBE": 0.0}, {"member": "Rh(211)", "note": "In the model all sites are alike, and each fragment and top has the best place that was found, so on this face every site can act as the step's edge, and the terraces have no paths of their own. As the precursor lands, a ligand already lets go of much of its hold on the metal, so its binding includes that, and its first barriers aren't those of the whole molecule. Whether a search finds such a form is partly chance, and can make similar precursors' binding differ by over 2 eV. The precursor's carbon has no sink in the model's main runs, so any that stays shuts the face, and limits the growth by assumption. A lack of deposition by the precursor alone, or a window's upper end, is therefore no sign that it's stable. In the other limit, if its carbon can also become graphite with no barrier, which may be too easy, the precursor alone first goes on depositing at 350 °C in rev-vdW-DF2. Only bare C atoms and chains become graphite, so any other fragments can jam the face, and delay that by over 100 K.", "rev-vdW-DF2": 0.0, "r²SCAN+rVV10": 50.0, "optB88-vdW": 50.0, "RPBE": 0.0}], "agreement": {"margin": 25.0, "all methods but RPBE": {"on_each_member's_sign": {"agree": 0, "disagree": 0, "too_close_to_tell": 3}, "on_each_pair's_order": {"agree": 0, "disagree": 0, "too_close_to_tell": 3}}, "all methods": {"on_each_member's_sign": {"agree": 0, "disagree": 0, "too_close_to_tell": 3}, "on_each_pair's_order": {"agree": 0, "disagree": 0, "too_close_to_tell": 3}}, "r²SCAN+rVV10 against rev-vdW-DF2": {"on_each_member's_sign": {"agree": 0, "disagree": 0, "too_close_to_tell": 3}, "on_each_pair's_order": {"agree": 0, "disagree": 0, "too_close_to_tell": 3}, "mean_difference": 16.7, "mean_absolute_difference_as_percent_of_the_mean_size": null, "mean_absolute_difference_in_changes_between_members_as_percent_of_their_mean_size": null}, "optB88-vdW against rev-vdW-DF2": {"on_each_member's_sign": {"agree": 0, "disagree": 0, "too_close_to_tell": 3}, "on_each_pair's_order": {"agree": 0, "disagree": 0, "too_close_to_tell": 3}, "mean_difference": 16.7, "mean_absolute_difference_as_percent_of_the_mean_size": null, "mean_absolute_difference_in_changes_between_members_as_percent_of_their_mean_size": null}, "RPBE against rev-vdW-DF2": {"on_each_member's_sign": {"agree": 0, "disagree": 0, "too_close_to_tell": 3}, "on_each_pair's_order": {"agree": 0, "disagree": 0, "too_close_to_tell": 3}, "mean_difference": 0.0, "mean_absolute_difference_as_percent_of_the_mean_size": null, "mean_absolute_difference_in_changes_between_members_as_percent_of_their_mean_size": null}}}]}